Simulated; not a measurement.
{"series": "Thermal ALD from Ru(tmm)(CO)3 and AlH3(N(CH3)3)", "what_changes": "the film or its face", "about": "These values are gathered from the members' own records, and the series may have further members that aren't given here. A pair of members is compared in the methods that have both. The methods disagree on it if two put it in opposite orders, each by more than any stated margin, and it's otherwise too close to tell if one is within that margin. Signs are counted likewise. A percentage is null where the mean size is within the margin. Agreement between methods doesn't show that they're right.", "quantities": [{"quantity": "the lowest temperature at which one dose of the precursor by itself leaves a C atom a nm² in broken ligands, in K", "methods_and_checks": ["Our own mean-field simulations of thermal ALD on one face of the film, every 25 °C from 50 to 650 °C, with rate constants from plane-wave DFT: rev-vdW-DF2's structures and vibrations, and each functional's single points. Doses are 10 Pa of the precursor for 2 s and 100 Pa of each co-reactant for 10 s. optB88-vdW is close kin to rev-vdW-DF2, and RPBE has no dispersion, which can give a molecule a false barrier to landing. The model has only the film's own surface and buries free carbon only where a quantity says so, so it can miss the decomposition that ends a real window. It assumes that by-products never return, so that an uphill cycle can run, that a dose of Si or B limits itself, and that just one layer of a compound film can react in a cycle, and mixes freely. It also assumes that H and a co-reactant's own species don't crowd the precursor's, though in DFT's layers they do. Many windows rest on that, so a note gives rev-vdW-DF2's value with shared crowding where it differs. Each cycle has its own list of steps, whose choice can change a carbon-bearing precursor's growth hundreds of times, and decide whether there is any. A full layer can jam, since a step's products need their whole size in it, which can give a false lack of growth. Growth can be very sensitive to those sizes: making one residue 7% smaller cut one cycle's a hundredfold, and giving fragments that differ only in H their own sizes, in place of one, moved some onsets by over 200 K, in several functionals alike. Growth counts as the film's where it's near its composition, the precursor doesn't go on depositing with its residues, and no one foreign solid stays favoured, with over one atom a nm² of its foreign elements on the face, through all the doses (in unlimited growth, the precursor's) of the last cycle, or of most of the last ones where they swing. One usually is after some dose, so a real film may be impure. Growth doesn't count as self-limited where a longer dose of the precursor, or of a co-reactant with Al or Zn, was found to raise the deposit steeply, to several layers. All four functionals put every checked deposition from a halide, a carbonyl or RuO4 too far uphill, by about half of its enthalpy's mean size, so a lack of growth, or etching, may be false even where they agree. This model missed our pass mark against published processes (70% of each outcome right, and temperatures within 50 K, better than guessing their median and 75% in order). So did an earlier version, whose cases guided its changes. It ran at its own doses, on flat faces, and is fitted to no case, but wasn't built blind to any. Growth counted, self-limited or not, at any temperature that the paper tried, unless one foreign solid stayed favoured. The figures are rev-vdW-DF2's. Its new cases are too few for a pass. Of 6 processes that grew the metal, it grew it in 3, but all of those are just old cases with one more dose. In 6 that grew an oxide or a nitride, it grew no metal, but nothing else either. For 7 precursors, its temperatures of decomposition were a mean 219 K from the published ones (42% of the absolute temperature; +162 K with its sign), or 120 K (23%; +40 K) if their carbon can become graphite, against 85 K for guessing their median. Many of the published ones are only upper bounds, and one is disputed. On the old cases, which are no test of the changes, it grew the metal in 19 of the 24 that did (RPBE in 4, and rev-vdW-DF2 in 2 if every adsorbate crowds every other), and wrongly in 3 of the 11 that didn't. It was off by 78 K (16%; +58 K) in 18 lowest reported temperatures of growth, against 47 K for guessing, and by 267 K (50%; +255 K) in 8 of decomposition, or 126 K (24%; +37 K) with graphite, against 86 K. Temperatures outside 50 to 650 °C count as those ends, and without graphite 9 of the 15 precursors didn't decompose below 650 °C. Most of the processes that grew the metal burn the ligands of Ru, Rh or Ir, and none confirms the model's growth from a chloride, or of a silicide or an aluminide. The model also missed our pass mark on published processes for Co, Cu, Ni, Pt, W and four nitrides, with no silicide or aluminide among them. They were listed beforehand, but the model was then changed after runs on closely related cycles, and a few weren't calculated. In rev-vdW-DF2 it grew the metal in 13 of 15 that did (7 if every adsorbate crowds every other, and 4 in RPBE), though two of those were only a Cu precursor's own decomposition. The count stayed at 13 until more of nitrogen's steps were added, which made it 14, but that came after these results had been seen, so the gain is no test. It grew the metal in just 2 of 12 more that had been set aside as poorer tests. It grew a conducting nitride in 2 of 10 that did, and only from 450 °C. Of 28 that gave an oxide, another nitride or nothing, it wrongly grew the conductor in 11 (4 with that crowding), and nothing in 14. With O₂ or O₃ as the only co-reactant, all 12 processes of Co, Cu, Ni and W really gave oxides, but it gave the metal in 7. It was off by a mean 122 K (23% of the absolute temperature; +89 K with its sign) in 11 lowest reported temperatures of growth, most of all on the nitrides, against 79 K for guessing their median. In 11 temperatures of decomposition, many only bounds and none on Cu or Ni, it was off by 264 K (51%; +264 K), or 135 K (26%; +84 K) with graphite, against 66 K. Those figures count as 650 °C the 2 that didn't grow below that, and the 7 that didn't decompose (1 with graphite)."], "members": [{"member": "RuAl(100)", "note": "None up to 923 K in RPBE. With shared crowding, 673 K. Any metal from the precursor by itself grows at this compound face's rates, though it would soon cover the face, so such growth may be false. The precursor's carbon has no sink in the model's main runs, so any that stays shuts the face, and limits the growth by assumption. A lack of deposition by the precursor alone, or a window's upper end, is therefore no sign that it's stable. In the other limit, if its carbon can also become graphite with no barrier, which may be too easy, the precursor alone first goes on depositing at 400 °C in rev-vdW-DF2. Only bare C atoms and chains become graphite, so any other fragments can jam the face, and delay that by over 100 K.", "rev-vdW-DF2": 648.0, "r²SCAN+rVV10": 698.0, "optB88-vdW": 648.0}, {"member": "RuAl(110)", "note": "Perhaps lower in rev-vdW-DF2, r²SCAN+rVV10, optB88-vdW and RPBE. The precursor's carbon has no sink in the model's main runs, so any that stays shuts the face, and limits the growth by assumption. A lack of deposition by the precursor alone, or a window's upper end, is therefore no sign that it's stable. In the other limit, if its carbon can also become graphite with no barrier, which may be too easy, the precursor alone first goes on depositing at 150 °C in rev-vdW-DF2. Only bare C atoms and chains become graphite, so any other fragments can jam the face, and delay that by over 100 K.", "rev-vdW-DF2": 323.0, "r²SCAN+rVV10": 323.0, "optB88-vdW": 323.0, "RPBE": 323.0}], "agreement": {"margin": 25.0, "all methods but RPBE": {"on_each_member's_sign": {"agree": 2, "disagree": 0}, "on_each_pair's_order": {"agree": 1, "disagree": 0}}, "all methods": {"on_each_member's_sign": {"agree": 2, "disagree": 0}, "on_each_pair's_order": {"agree": 1, "disagree": 0}}, "r²SCAN+rVV10 against rev-vdW-DF2": {"on_each_member's_sign": {"agree": 2, "disagree": 0}, "on_each_pair's_order": {"agree": 1, "disagree": 0}, "mean_difference": 25.0, "mean_absolute_difference_as_percent_of_the_mean_size": 5.1, "mean_absolute_difference_in_changes_between_members_as_percent_of_their_mean_size": 15.4}, "optB88-vdW against rev-vdW-DF2": {"on_each_member's_sign": {"agree": 2, "disagree": 0}, "on_each_pair's_order": {"agree": 1, "disagree": 0}, "mean_difference": 0.0, "mean_absolute_difference_as_percent_of_the_mean_size": 0.0, "mean_absolute_difference_in_changes_between_members_as_percent_of_their_mean_size": 0.0}}}, {"quantity": "the lowest temperature at which the precursor by itself goes on depositing if its carbon can also become graphite with no barrier, in K", "methods_and_checks": ["Our own mean-field simulations of thermal ALD on one face of the film, every 25 °C from 50 to 650 °C, with rate constants from plane-wave DFT: rev-vdW-DF2's structures and vibrations, and each functional's single points. Doses are 10 Pa of the precursor for 2 s and 100 Pa of each co-reactant for 10 s. optB88-vdW is close kin to rev-vdW-DF2, and RPBE has no dispersion, which can give a molecule a false barrier to landing. The model has only the film's own surface and buries free carbon only where a quantity says so, so it can miss the decomposition that ends a real window. It assumes that by-products never return, so that an uphill cycle can run, that a dose of Si or B limits itself, and that just one layer of a compound film can react in a cycle, and mixes freely. It also assumes that H and a co-reactant's own species don't crowd the precursor's, though in DFT's layers they do. Many windows rest on that, so a note gives rev-vdW-DF2's value with shared crowding where it differs. Each cycle has its own list of steps, whose choice can change a carbon-bearing precursor's growth hundreds of times, and decide whether there is any. A full layer can jam, since a step's products need their whole size in it, which can give a false lack of growth. Growth can be very sensitive to those sizes: making one residue 7% smaller cut one cycle's a hundredfold, and giving fragments that differ only in H their own sizes, in place of one, moved some onsets by over 200 K, in several functionals alike. Growth counts as the film's where it's near its composition, the precursor doesn't go on depositing with its residues, and no one foreign solid stays favoured, with over one atom a nm² of its foreign elements on the face, through all the doses (in unlimited growth, the precursor's) of the last cycle, or of most of the last ones where they swing. One usually is after some dose, so a real film may be impure. Growth doesn't count as self-limited where a longer dose of the precursor, or of a co-reactant with Al or Zn, was found to raise the deposit steeply, to several layers. All four functionals put every checked deposition from a halide, a carbonyl or RuO4 too far uphill, by about half of its enthalpy's mean size, so a lack of growth, or etching, may be false even where they agree. This model missed our pass mark against published processes (70% of each outcome right, and temperatures within 50 K, better than guessing their median and 75% in order). So did an earlier version, whose cases guided its changes. It ran at its own doses, on flat faces, and is fitted to no case, but wasn't built blind to any. Growth counted, self-limited or not, at any temperature that the paper tried, unless one foreign solid stayed favoured. The figures are rev-vdW-DF2's. Its new cases are too few for a pass. Of 6 processes that grew the metal, it grew it in 3, but all of those are just old cases with one more dose. In 6 that grew an oxide or a nitride, it grew no metal, but nothing else either. For 7 precursors, its temperatures of decomposition were a mean 219 K from the published ones (42% of the absolute temperature; +162 K with its sign), or 120 K (23%; +40 K) if their carbon can become graphite, against 85 K for guessing their median. Many of the published ones are only upper bounds, and one is disputed. On the old cases, which are no test of the changes, it grew the metal in 19 of the 24 that did (RPBE in 4, and rev-vdW-DF2 in 2 if every adsorbate crowds every other), and wrongly in 3 of the 11 that didn't. It was off by 78 K (16%; +58 K) in 18 lowest reported temperatures of growth, against 47 K for guessing, and by 267 K (50%; +255 K) in 8 of decomposition, or 126 K (24%; +37 K) with graphite, against 86 K. Temperatures outside 50 to 650 °C count as those ends, and without graphite 9 of the 15 precursors didn't decompose below 650 °C. Most of the processes that grew the metal burn the ligands of Ru, Rh or Ir, and none confirms the model's growth from a chloride, or of a silicide or an aluminide. The model also missed our pass mark on published processes for Co, Cu, Ni, Pt, W and four nitrides, with no silicide or aluminide among them. They were listed beforehand, but the model was then changed after runs on closely related cycles, and a few weren't calculated. In rev-vdW-DF2 it grew the metal in 13 of 15 that did (7 if every adsorbate crowds every other, and 4 in RPBE), though two of those were only a Cu precursor's own decomposition. The count stayed at 13 until more of nitrogen's steps were added, which made it 14, but that came after these results had been seen, so the gain is no test. It grew the metal in just 2 of 12 more that had been set aside as poorer tests. It grew a conducting nitride in 2 of 10 that did, and only from 450 °C. Of 28 that gave an oxide, another nitride or nothing, it wrongly grew the conductor in 11 (4 with that crowding), and nothing in 14. With O₂ or O₃ as the only co-reactant, all 12 processes of Co, Cu, Ni and W really gave oxides, but it gave the metal in 7. It was off by a mean 122 K (23% of the absolute temperature; +89 K with its sign) in 11 lowest reported temperatures of growth, most of all on the nitrides, against 79 K for guessing their median. In 11 temperatures of decomposition, many only bounds and none on Cu or Ni, it was off by 264 K (51%; +264 K), or 135 K (26%; +84 K) with graphite, against 66 K. Those figures count as 650 °C the 2 that didn't grow below that, and the 7 that didn't decompose (1 with graphite)."], "members": [{"member": "RuAl(100)", "note": "With shared crowding, 698 K. Any metal from the precursor by itself grows at this compound face's rates, though it would soon cover the face, so such growth may be false. The precursor's carbon has no sink in the model's main runs, so any that stays shuts the face, and limits the growth by assumption. A lack of deposition by the precursor alone, or a window's upper end, is therefore no sign that it's stable. In the other limit, if its carbon can also become graphite with no barrier, which may be too easy, the precursor alone first goes on depositing at 400 °C in rev-vdW-DF2. Only bare C atoms and chains become graphite, so any other fragments can jam the face, and delay that by over 100 K.", "rev-vdW-DF2": 673.0, "r²SCAN+rVV10": 698.0, "optB88-vdW": 698.0, "RPBE": 823.0}, {"member": "RuAl(110)", "note": "With shared crowding, 448 K. The precursor's carbon has no sink in the model's main runs, so any that stays shuts the face, and limits the growth by assumption. A lack of deposition by the precursor alone, or a window's upper end, is therefore no sign that it's stable. In the other limit, if its carbon can also become graphite with no barrier, which may be too easy, the precursor alone first goes on depositing at 150 °C in rev-vdW-DF2. Only bare C atoms and chains become graphite, so any other fragments can jam the face, and delay that by over 100 K.", "rev-vdW-DF2": 423.0, "r²SCAN+rVV10": 423.0, "optB88-vdW": 423.0, "RPBE": 423.0}], "agreement": {"margin": 25.0, "all methods but RPBE": {"on_each_member's_sign": {"agree": 2, "disagree": 0}, "on_each_pair's_order": {"agree": 1, "disagree": 0}}, "all methods": {"on_each_member's_sign": {"agree": 2, "disagree": 0}, "on_each_pair's_order": {"agree": 1, "disagree": 0}}, "r²SCAN+rVV10 against rev-vdW-DF2": {"on_each_member's_sign": {"agree": 2, "disagree": 0}, "on_each_pair's_order": {"agree": 1, "disagree": 0}, "mean_difference": 12.5, "mean_absolute_difference_as_percent_of_the_mean_size": 2.3, "mean_absolute_difference_in_changes_between_members_as_percent_of_their_mean_size": 10.0}, "optB88-vdW against rev-vdW-DF2": {"on_each_member's_sign": {"agree": 2, "disagree": 0}, "on_each_pair's_order": {"agree": 1, "disagree": 0}, "mean_difference": 12.5, "mean_absolute_difference_as_percent_of_the_mean_size": 2.3, "mean_absolute_difference_in_changes_between_members_as_percent_of_their_mean_size": 10.0}, "RPBE against rev-vdW-DF2": {"on_each_member's_sign": {"agree": 2, "disagree": 0}, "on_each_pair's_order": {"agree": 1, "disagree": 0}, "mean_difference": 75.0, "mean_absolute_difference_as_percent_of_the_mean_size": 13.7, "mean_absolute_difference_in_changes_between_members_as_percent_of_their_mean_size": 60.0}}}, {"quantity": "the width of the film's window of self-limited growth up to 400 °C, in K (25 for each temperature in it)", "methods_and_checks": ["Our own mean-field simulations of thermal ALD on one face of the film, every 25 °C from 50 to 650 °C, with rate constants from plane-wave DFT: rev-vdW-DF2's structures and vibrations, and each functional's single points. Doses are 10 Pa of the precursor for 2 s and 100 Pa of each co-reactant for 10 s. optB88-vdW is close kin to rev-vdW-DF2, and RPBE has no dispersion, which can give a molecule a false barrier to landing. The model has only the film's own surface and buries free carbon only where a quantity says so, so it can miss the decomposition that ends a real window. It assumes that by-products never return, so that an uphill cycle can run, that a dose of Si or B limits itself, and that just one layer of a compound film can react in a cycle, and mixes freely. It also assumes that H and a co-reactant's own species don't crowd the precursor's, though in DFT's layers they do. Many windows rest on that, so a note gives rev-vdW-DF2's value with shared crowding where it differs. Each cycle has its own list of steps, whose choice can change a carbon-bearing precursor's growth hundreds of times, and decide whether there is any. A full layer can jam, since a step's products need their whole size in it, which can give a false lack of growth. Growth can be very sensitive to those sizes: making one residue 7% smaller cut one cycle's a hundredfold, and giving fragments that differ only in H their own sizes, in place of one, moved some onsets by over 200 K, in several functionals alike. Growth counts as the film's where it's near its composition, the precursor doesn't go on depositing with its residues, and no one foreign solid stays favoured, with over one atom a nm² of its foreign elements on the face, through all the doses (in unlimited growth, the precursor's) of the last cycle, or of most of the last ones where they swing. One usually is after some dose, so a real film may be impure. Growth doesn't count as self-limited where a longer dose of the precursor, or of a co-reactant with Al or Zn, was found to raise the deposit steeply, to several layers. All four functionals put every checked deposition from a halide, a carbonyl or RuO4 too far uphill, by about half of its enthalpy's mean size, so a lack of growth, or etching, may be false even where they agree. This model missed our pass mark against published processes (70% of each outcome right, and temperatures within 50 K, better than guessing their median and 75% in order). So did an earlier version, whose cases guided its changes. It ran at its own doses, on flat faces, and is fitted to no case, but wasn't built blind to any. Growth counted, self-limited or not, at any temperature that the paper tried, unless one foreign solid stayed favoured. The figures are rev-vdW-DF2's. Its new cases are too few for a pass. Of 6 processes that grew the metal, it grew it in 3, but all of those are just old cases with one more dose. In 6 that grew an oxide or a nitride, it grew no metal, but nothing else either. For 7 precursors, its temperatures of decomposition were a mean 219 K from the published ones (42% of the absolute temperature; +162 K with its sign), or 120 K (23%; +40 K) if their carbon can become graphite, against 85 K for guessing their median. Many of the published ones are only upper bounds, and one is disputed. On the old cases, which are no test of the changes, it grew the metal in 19 of the 24 that did (RPBE in 4, and rev-vdW-DF2 in 2 if every adsorbate crowds every other), and wrongly in 3 of the 11 that didn't. It was off by 78 K (16%; +58 K) in 18 lowest reported temperatures of growth, against 47 K for guessing, and by 267 K (50%; +255 K) in 8 of decomposition, or 126 K (24%; +37 K) with graphite, against 86 K. Temperatures outside 50 to 650 °C count as those ends, and without graphite 9 of the 15 precursors didn't decompose below 650 °C. Most of the processes that grew the metal burn the ligands of Ru, Rh or Ir, and none confirms the model's growth from a chloride, or of a silicide or an aluminide. The model also missed our pass mark on published processes for Co, Cu, Ni, Pt, W and four nitrides, with no silicide or aluminide among them. They were listed beforehand, but the model was then changed after runs on closely related cycles, and a few weren't calculated. In rev-vdW-DF2 it grew the metal in 13 of 15 that did (7 if every adsorbate crowds every other, and 4 in RPBE), though two of those were only a Cu precursor's own decomposition. The count stayed at 13 until more of nitrogen's steps were added, which made it 14, but that came after these results had been seen, so the gain is no test. It grew the metal in just 2 of 12 more that had been set aside as poorer tests. It grew a conducting nitride in 2 of 10 that did, and only from 450 °C. Of 28 that gave an oxide, another nitride or nothing, it wrongly grew the conductor in 11 (4 with that crowding), and nothing in 14. With O₂ or O₃ as the only co-reactant, all 12 processes of Co, Cu, Ni and W really gave oxides, but it gave the metal in 7. It was off by a mean 122 K (23% of the absolute temperature; +89 K with its sign) in 11 lowest reported temperatures of growth, most of all on the nitrides, against 79 K for guessing their median. In 11 temperatures of decomposition, many only bounds and none on Cu or Ni, it was off by 264 K (51%; +264 K), or 135 K (26%; +84 K) with graphite, against 66 K. Those figures count as 650 °C the 2 that didn't grow below that, and the 7 that didn't decompose (1 with graphite)."], "members": [{"member": "RuAl(100)", "note": "Any metal from the precursor by itself grows at this compound face's rates, though it would soon cover the face, so such growth may be false. The precursor's carbon has no sink in the model's main runs, so any that stays shuts the face, and limits the growth by assumption. A lack of deposition by the precursor alone, or a window's upper end, is therefore no sign that it's stable. In the other limit, if its carbon can also become graphite with no barrier, which may be too easy, the precursor alone first goes on depositing at 400 °C in rev-vdW-DF2. Only bare C atoms and chains become graphite, so any other fragments can jam the face, and delay that by over 100 K. No calculated solid limits how fast AlH3 can leave, so that volatility is assumed.", "rev-vdW-DF2": 0.0, "r²SCAN+rVV10": 0.0, "optB88-vdW": 0.0, "RPBE": 0.0}, {"member": "RuAl(110)", "note": "The precursor's carbon has no sink in the model's main runs, so any that stays shuts the face, and limits the growth by assumption. A lack of deposition by the precursor alone, or a window's upper end, is therefore no sign that it's stable. In the other limit, if its carbon can also become graphite with no barrier, which may be too easy, the precursor alone first goes on depositing at 150 °C in rev-vdW-DF2. Only bare C atoms and chains become graphite, so any other fragments can jam the face, and delay that by over 100 K. In rev-vdW-DF2 at 250 to 400 °C a dose converts or removes nearly all of the main solid in the one layer within reach, so with a deeper reach it might go on.", "rev-vdW-DF2": 0.0, "r²SCAN+rVV10": 0.0, "optB88-vdW": 0.0, "RPBE": 0.0}], "agreement": {"margin": 25.0, "all methods but RPBE": {"on_each_member's_sign": {"agree": 0, "disagree": 0, "too_close_to_tell": 2}, "on_each_pair's_order": {"agree": 0, "disagree": 0, "too_close_to_tell": 1}}, "all methods": {"on_each_member's_sign": {"agree": 0, "disagree": 0, "too_close_to_tell": 2}, "on_each_pair's_order": {"agree": 0, "disagree": 0, "too_close_to_tell": 1}}, "r²SCAN+rVV10 against rev-vdW-DF2": {"on_each_member's_sign": {"agree": 0, "disagree": 0, "too_close_to_tell": 2}, "on_each_pair's_order": {"agree": 0, "disagree": 0, "too_close_to_tell": 1}, "mean_difference": 0.0, "mean_absolute_difference_as_percent_of_the_mean_size": null, "mean_absolute_difference_in_changes_between_members_as_percent_of_their_mean_size": null}, "optB88-vdW against rev-vdW-DF2": {"on_each_member's_sign": {"agree": 0, "disagree": 0, "too_close_to_tell": 2}, "on_each_pair's_order": {"agree": 0, "disagree": 0, "too_close_to_tell": 1}, "mean_difference": 0.0, "mean_absolute_difference_as_percent_of_the_mean_size": null, "mean_absolute_difference_in_changes_between_members_as_percent_of_their_mean_size": null}, "RPBE against rev-vdW-DF2": {"on_each_member's_sign": {"agree": 0, "disagree": 0, "too_close_to_tell": 2}, "on_each_pair's_order": {"agree": 0, "disagree": 0, "too_close_to_tell": 1}, "mean_difference": 0.0, "mean_absolute_difference_as_percent_of_the_mean_size": null, "mean_absolute_difference_in_changes_between_members_as_percent_of_their_mean_size": null}}}]}